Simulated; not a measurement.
{"property": "how strain changes a point defect's energies", "host": "zinc-blende ZnSe", "formula": "ZnSe", "defect": "Al on a site of Zn", "symbol": "Al_Zn", "method": "Plane-wave PAW DFT, in a supercell of 256 sites with one k-point away from Γ, Gaussian smearing of 0.01 eV and no symmetry, at 0 K and without vibrations, dispersion or spin–orbit coupling. Each charge starts from its own lowest site, structure and spin, which a search of many sites, rebonded shapes and random moves had found in r²SCAN and HSE06, without strain and with an older build. HSE06 relaxed the atoms to 0.005 eV/Å without strain, and to 0.01 at each strain of the series. DD-r²SCAN and r²SCAN each moved the atoms again, without strain. Each method has its own lattice and elastic constants, and its cutoff's middle is 390 eV in HSE06, 450 eV in DD-r²SCAN and 450 eV in r²SCAN. DD-r²SCAN is a dielectric-dependent global hybrid on r²SCAN, whose 15.6% of exact exchange is the inverse of r²SCAN's optical permittivity. G₀W₀ gives only the slope of the host's gap, on r²SCAN's orbitals and lattice and among 6×6×6 k-points. Each relaxed cell was searched for lower electronic states. A strained one starts from the unstrained structure and magnetic order, so another form may come lower under strain. Dipoles come from the stress less the perfect supercell's, averaged over the defect's own symmetry. Charged formation energies have Kumagai and Oba's correction, with r²SCAN's static permittivity and its slope in the strain. Their dipoles take the band edge's own slope, in place of the program's estimated offset.", "known_error": "Against measurements, and as a share of their mean size, HSE06 missed the volumes of 12 dopants in Si, Ge, GaAs and diamond by 20% on average, the pressure shifts of 16 levels in Si, Ge, GaAs and InP by 19%, and the traceless dipoles of 6 defects in Si and diamond by 26%, with every clear sign right. Most of those levels' shifts are largely the band's own. No other host was checked, and so no oxide or nitride.", "definitions": "Strain and stress are positive in tension. The conventional cell's a lies along x and its b in the plane of x and y, and tensors are listed as xx, yy, zz, yz, xz and xy. The elastic dipole is minus the formation energy's slope in the strain, with the atoms' chemical potentials fixed. The relaxation volume is that energy's slope in the pressure, where 1 Å³ is 6.24 meV/GPa. It's the crystal's change of volume at a fixed number of sites. An atom's listed neighbours are only its nearest, and may leave out bonds that are over about a tenth longer. A charged defect's values depend on where its electrons go, and have the Fermi level tied to the valence band's top unless they name the conduction band. Where a strain splits either edge, dipoles and slopes take its mean, while the series takes the highest valence state and the lowest conduction one. Under biaxial strain the crystal is a film on the named plane with a free face, and under uniaxial stress a bar along the named direction with free sides, both by linear elasticity.", "notes": [], "host_crystal": {"space_group": "F-43m", "a_b_c_Å": {"HSE06": [5.701, 5.701, 5.701], "DD-r²SCAN": [5.664, 5.664, 5.664], "r²SCAN": [5.667, 5.667, 5.667]}, "volume_per_atom_Å3": {"HSE06": 23.16, "DD-r²SCAN": 22.71, "r²SCAN": 22.74}, "bulk_modulus_GPa": {"HSE06": 62, "DD-r²SCAN": 67, "r²SCAN": 65}, "elastic_constants_in_HSE06_GPa": {"C11": 87, "C12": 50, "C44": 40}, "band_gap_eV": {"HSE06": 2.34, "DD-r²SCAN": 2.82, "r²SCAN": 1.88}, "gap_under_pressure_meV_per_GPa": {"HSE06": 72.1, "DD-r²SCAN": 69.9, "r²SCAN": 65.6, "G₀W₀": 77.5}, "dipole_to_add_per_unit_charge_for_the_conduction_band_in_HSE06_eV": [4.5, 4.5, 4.5, 0.0, 0.0, 0.0]}, "states": [{"charge": 1, "net_spin_μB": 0, "structure_in_HSE06": {"point_group_within_0.04_Å": "-43m", "in_words": "One Al has 4 Se at 2.42 Å, and lies on a site of Zn, which in the perfect crystal has 4 neighbours at a mean 2.47 Å.", "nearest_atoms_Å": ["Al 0.00 0.00 0.00", "Se -1.40 1.40 -1.40", "Se 1.40 -1.40 -1.40", "Se -1.40 -1.40 1.40", "Se 1.40 1.40 1.40"]}, "Bader_charges_and_volumes_in_HSE06": "Al +2.22 e and 6.5 Å³; the perfect host's Se -0.86 e and 31.6 Å³; the perfect host's Zn +0.86 e and 14.7 Å³", "elastic_dipole_eV": {"HSE06": [1.2, 1.2, 1.2, 0.0, 0.0, 0.0], "DD-r²SCAN": [1.5, 1.5, 1.5, 0.0, 0.0, 0.0], "r²SCAN": [1.7, 1.7, 1.7, 0.0, 0.0, 0.0]}, "relaxation_volume_Å3": {"HSE06": 3.0, "DD-r²SCAN": 3.5, "r²SCAN": 4.1}, "relaxation_volume_with_the_Fermi_level_at_the_conduction_band_Å3": {"HSE06": 14.6, "DD-r²SCAN": 14.7, "r²SCAN": 14.6}, "slopes_of_the_formation_energy": {"meV_per_%_of_biaxial_strain": {"(0 0 1)": {"HSE06": -10, "DD-r²SCAN": -12, "r²SCAN": -14}}, "meV_per_%_of_strain_under_uniaxial_stress": {"[1 1 0]": {"HSE06": -5, "DD-r²SCAN": -6, "r²SCAN": -7}}}}], "agreement_of_the_methods": "Each of the defect's volumes and slopes has 3 methods. Of the 3 that aren't close to zero, they agree on every sign, and their range is a median 25% of the largest size.", "series_in_HSE06": {"hydrostatic_pressure": {"volume_change_%": [-1.5, 0.0, 1.5], "pressure_GPa": [0.97, 0.0, -0.9], "band_gap_eV": [2.405, 2.338, 2.271], "charge_+1": {"change_in_formation_energy_meV": [18, 0, -17], "the_same_at_the_conduction_band_meV": [86, 0, -84], "mean_distance_from_Al_to_its_4_nearest_Se_Å": [2.407, 2.416, 2.425]}}, "biaxial_strain_on_(0 0 1)": {"strain_%": [-2.0, -1.0, 0.0, 1.0, 2.0], "stress_GPa": [-1.68, -0.82, 0.0, 0.77, 1.49], "volume_change_per_unit_strain": 0.85, "band_gap_eV": [2.349, 2.346, 2.338, 2.247, 2.16], "rise_of_the_valence_top_beyond_its_mean_slope_meV": [60, 28, 0, 51, 98], "what_spin–orbit_coupling_would_add_to_that_rise_meV": [1, 0, 0, -23, -39], "charge_+1": {"change_in_formation_energy_meV": [80, 39, 0, 41, 78], "the_same_at_the_conduction_band_meV": [92, 47, 0, -49, -100], "mean_distance_from_Al_to_its_4_nearest_Se_Å": [2.406, 2.411, 2.416, 2.421, 2.427]}}, "uniaxial_stress_along_[1 1 0]": {"strain_%": [-1.0, 0.0, 1.0], "stress_GPa": [-0.81, 0.0, 0.78], "volume_change_per_unit_strain": 0.43, "band_gap_eV": [2.31, 2.338, 2.292], "rise_of_the_valence_top_beyond_its_mean_slope_meV": [45, 0, 26], "what_spin–orbit_coupling_would_add_to_that_rise_meV": [-20, 0, -5], "charge_+1": {"change_in_formation_energy_meV": [50, 0, 20], "the_same_at_the_conduction_band_meV": [22, 0, -25], "mean_distance_from_Al_to_its_4_nearest_Se_Å": [2.414, 2.416, 2.419]}}}, "run_times": ["HSE06 relaxation and search for lower states of the perfect supercell, in the DFT code (256 atoms): 89 s on one H100.", "HSE06 relaxation and search for lower states, in the DFT code (256 atoms): 96 s on one H100.", "HSE06 relaxations and searches for lower states under strain of the perfect supercell, in the DFT code, 3 runs (256 atoms): 170 to 328 s each on one H100.", "HSE06 relaxations and searches for lower states under strain, in the DFT code (256 atoms): 682 s on one H100.", "DD-r²SCAN relaxation and search for lower states of the perfect supercell, in the DFT code (256 atoms): 132 s on one H100.", "DD-r²SCAN relaxation and search for lower states, in the DFT code (256 atoms): 139 s on one H100.", "r²SCAN relaxation and search for lower states of the perfect supercell, in the DFT code (256 atoms): 343 s on 32 vCPUs (Intel Xeon).", "r²SCAN relaxation and search for lower states, in the DFT code (256 atoms): 605 s on 32 vCPUs (AMD EPYC 9755)."]}